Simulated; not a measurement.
{"material": "Cmcm CaAg(010) on P6₃mc BeO(0001)A", "family": "metals on semiconductors and insulators", "design": {"substrate": "BeO", "film": "CaAg", "fit": 1}, "method": "One abrupt interface between two stoichiometric slabs in vacuum, at 0 K, with the film strained to the substrate. Indices are on the axes of each space group's standard setting. Each crystal was relaxed beforehand in r²SCAN+rVV10 in VASP. The learned potential PET-MAD ranked its faces and endings, and with D3 chose the arrangement, and but for magnetic metals and some other magnets set the film's thinning and inner displacements and each slab's far face, which DFT holds as they are. r²SCAN+rVV10 in our DFT code (PAW, 480 eV, dipole correction) relaxed up to 6 Å on each side of the interface, and the same atoms of each slab alone, for up to three pairs of endings. The values are those of the pair with the highest work of separation less the cost of its two cuts, which is the potential's less what the bare slabs gain in DFT. Band edges are those of the unstrained bulk crystals in HSE06, plus any spin–orbit shift from r²SCAN in VASP, lined up by the atoms' potentials in each slab's middle, and followed to the interface along any field there.", "check_against_measurements": {"summary": "The barriers were compared with published measurements on 249 pairs, whatever face was measured and with a pair's two barriers related by its measured gap, and were 0.45 eV off for electrons and 0.53 for holes (root mean square), with the largest misses on wide gaps. Their differences between two substrates under one metal beat predicting none, though for electrons only narrowly without the gaps of over 5 eV, but those between two metals on one substrate didn't: they were 0.44 eV off against 0.38, though 70% of those measured at 0.2 eV or more had the right sign. The works were compared with those of 62 pairs, mostly from liquid drops on ceramics or glass and then raised by 28% (the median by which the solid metals' calculated surface energies exceed their liquids' measured surface tensions), and were 0.76 J/m² too high on average, most of all on nitrides, SiC and diamond, and their differences were worse than predicting none (1.04 against 0.54 J/m²). The dipole is unchecked. Where two metals' barriers were calculated to differ by 0.65 eV or more, the measured difference was typically a third of that, so a ranking of metals is the calculation's, and may not hold in real contacts. The 25 electron barriers that were calculated at 0.6 eV or less, with 1.5 eV or more for holes, were 0.5 eV too low on average. About a fifth of the library was added after this comparison: most of its magnets, ordered alloys and semimetals, every crystal of over 24 atoms, and those with Pr, Nd or a noble gas. Eleven electron barriers with those metals, seven of them Cr's, were then 0.77 eV off, or 0.43 without Cr on BN, which was 2.2 eV too low. Three more were stopped unfinished.", "properties": {"electron barrier": {"bar": "missed, with an error in a change of substrate of 0.63 eV, against a bar of 0.40 and 1.31 for predicting no change", "least_change_taken_as_resolved": "0.65 eV"}, "hole barrier": {"bar": "missed, with an error in a change of substrate of 0.80 eV, against a bar of 0.40 and 1.71 for predicting no change", "least_change_taken_as_resolved": "0.8 eV"}}, "failed": {"a barrier's change between two metals on one substrate": "an error of 0.44 eV, against a bar of 0.40 and 0.38 for predicting no change", "work of separation": "an error in a change of 1.04 J/m², against a bar of 0.45 and 0.54 for predicting no change"}}, "known_limit": "Against measurements of liquid metals on crystals with a gap, this method's works of separation did worse than predicting no change. They are those of ideal, clean faces, and can be many times the measured ones, above all on diamond, SiC and nitrides.", "warnings": ["Nothing tests how far the two crystals would react in time, or whether this interface could be grown. Other faces, endings or oxygen contents can give very different values."], "caution": "Some of these results are doubtful; see the notes after them.", "substrate": {"formula": "BeO", "space_group": "P6_3mc", "lattice_lengths_A": [2.689, 2.689, 4.366], "face": "(0001)A", "cells_in_the_ending": 4, "outer_planes_before_relaxing": "Be₃, O₄ at 0.5 Å, Be₄ at 2.2 Å, O₄ at 2.7 Å", "on_the_relaxed_bare_face": "each element's outermost atom lies at a depth of 0.0 Å for Be and 0.2 Å for O", "hse06_gap_eV": 9.59, "r2scan_rvv10_gap_without_spin_orbit_coupling_eV": 8.51, "spin_orbit_coupling_included": false, "bare_ionisation_energy_eV": 7.41, "bare_electron_affinity_eV": -2.18}, "film": {"formula": "CaAg", "space_group": "Cmcm", "lattice_lengths_A": [3.979, 11.276, 4.695], "face": "(010)", "cells_in_the_ending": 1, "outer_planes_before_relaxing": "Ca, Ag at 0.8 Å, Ag at 2.4 Å", "on_the_relaxed_bare_face": "each element's outermost atom lies at a depth of 0.0 Å for Ca and 0.8 Å for Ag", "note": "The lattice lengths are the unstrained crystal's, and the bare levels the strained film's.", "bare_work_function_eV": 2.78}, "fit": "4 cells of CaAg(010) on 12 of BeO(0001)A, with [201] along [1-100], in 75.1 Å² and 264 atoms; the film is strained by +1.4% and −0.8% in the plane and −0.1% along its normal", "values": {"electron_barrier_eV": 3.7, "hole_barrier_eV": 5.89, "work_of_separation_J_per_m2": 1.14, "shortest_distance_across_A": 2.25, "interface_dipole_eV": 1.26}, "standard_errors": {"electron_barrier_eV": 0.06, "hole_barrier_eV": 0.06, "interface_dipole_eV": 0.06}, "definitions": {"electron_barrier_eV": "The substrate's conduction edge less the Fermi level.", "hole_barrier_eV": "The Fermi level less the substrate's valence edge.", "work_of_separation_J_per_m2": "The energy to part the interface into two relaxed slabs, with the film still strained.", "shortest_distance_across_A": "The shortest distance between an atom of the substrate and one of the film.", "interface_dipole_eV": "How far joining raises the film's levels against the substrate's, from where a common vacuum level puts them.", "standard_errors": "Rough allowances for tied endings, a field in a slab, charge in r²SCAN's bands or a semimetal's gap on the k-mesh. They aren't statistical, and leave out the method's own error."}, "search": ["the learned potential PET-MAD, with D3's dispersion, relaxed 32 placings of 2 pairs of endings, and has a work of separation of 1.70 J/m² for this one", "BeO(0001)A is made neutral by a partly filled outer plane, and ends, before relaxing and in 4 cells of its face, in Be₃, O₄ at 0.5 Å, Be₄ at 2.2 Å, O₄ at 2.7 Å", "CaAg ends, before relaxing and in one cell of its face, in Ca, Ag at 0.8 Å, Ag at 2.4 Å"], "other_endings": ["in the same DFT with BeO ending in O, Be₄ at 1.7 Å, O₄ at 2.2 Å, which ranks 0.59 J/m² behind: electron barrier 3.24 eV, hole barrier 6.35 eV, dipole −0.72 eV and work of separation 1.01 J/m², with a bare ionisation energy of 9.86 eV for BeO and Ca–O nearest across (its joined cell's furthest atom, of O, moved 1.59 Å; less sure, for a field in a slab, states deep in a bare slab's gap, a rearranged joined cell and a rearranged bare slab)"], "bonding": "shortest distance across 2.25 Å (Ca–O, the film's atom first); contacts within 1.17 times their covalent radii and 0.7 Å of both atoms' shortest: Ca–O 12.0 per nm² at 2.25–2.64 Å, Ag–Be 5.3 per nm² at 2.58–2.59 Å, Ca–Be 12.0 per nm² at 2.81–3.02 Å", "structure": {"cell_A": [[0.0, 9.314, 0.0], [-8.066, -4.657, 0.0], [0.0, 0.0, 48.0]], "symbols": "Be O O O O Be Be Be Be O O O O Be Be Be Be O O O O Be Be Be Be O O O O Be Be Be Be O O O O Be Be Be Be O O O O Be Be Be Be O O O O Be Be Be Be O O O O Be Be Be Be O O O O Be Be Be Be O O O O Be Be Be Be O O O O Be Be Be Be O O O O Be Be Be Be O O O O Be Be Be Be O O O O Be Be Be Be O O O O Be Be Be Be O O O O Be Be Be Be O O O O Be Be Be Be O O O O Be Be Be Be O O O O Be Be Be Be O O O O Be Be Be Be O O O O Be Be Be Be O O O O Be Be Be Be O O O O Be Be Be Be O O O O Be Be Be Be O O O O Be Be Be Be O O O O Be Be Be Be O O O O Be Be Be Ca Ag Ag Ca Ca Ag Ag Ca Ca Ag Ag Ca Ca Ag Ag Ca Ca Ag Ag Ca Ca Ag Ag Ca Ca Ag Ag Ca Ca Ag Ag Ca Ca Ag Ag Ca Ca Ag Ag Ca Ca Ag Ag Ca Ca Ag Ag Ca", "substrate_atoms": 216, "positions_from_the_learned_potential_A": [[-1.34, 2.33, 6.68], [-1.34, 0.87, 7.24], [-2.61, 3.06, 7.24], [-4.03, 0.78, 7.4], [-5.46, 3.06, 7.24], [-4.03, 3.88, 7.63], [-2.78, 1.5, 7.89], [-6.72, 3.99, 7.89], [-5.28, 1.5, 7.89], [-4.03, 3.88, 9.38], [-2.69, 1.55, 9.5], [-6.72, 3.88, 9.5], [-5.38, 1.55, 9.51], [-1.35, 0.77, 10.0], [-2.7, 3.11, 10.0], [-4.03, 0.78, 10.04], [-5.37, 3.11, 10.0], [-1.34, 0.78, 11.65], [-2.69, 3.1, 11.65], [-4.03, 0.78, 11.65], [-5.38, 3.1, 11.65], [-4.03, 3.88, 12.19], [-2.69, 1.55, 12.19], [-6.72, 3.88, 12.19], [-5.38, 1.55, 12.19], [-4.03, 3.88, 13.84], [-2.69, 1.55, 13.84], [-6.72, 3.88, 13.84], [-5.38, 1.55, 13.84], [-1.34, 0.78, 14.37], [-2.69, 3.1, 14.37], [-4.03, 0.78, 14.37], [-5.38, 3.1, 14.37], [-1.34, 0.78, 16.02], [-2.69, 3.1, 16.02], [-4.03, 0.78, 16.02], [-5.38, 3.1, 16.02], [-4.03, 3.88, 16.55], [-2.69, 1.55, 16.55], [-6.72, 3.88, 16.55], [-5.38, 1.55, 16.55], [-4.03, 3.88, 18.2], [-2.69, 1.55, 18.2], [-6.72, 3.88, 18.2], [-5.38, 1.55, 18.2], [-1.34, 0.78, 18.74], [-2.69, 3.1, 18.74], [-4.03, 0.78, 18.74], [-5.38, 3.1, 18.74], [-1.34, 0.78, 20.39], [-2.69, 3.1, 20.39], [-4.03, 0.78, 20.39], [-5.38, 3.1, 20.39], [-4.03, 3.88, 20.92], [-2.69, 1.55, 20.92], [-6.72, 3.88, 20.92], [-5.38, 1.55, 20.92], [-4.03, 3.88, 22.58], [-2.69, 1.55, 22.73], [-6.72, 3.88, 22.61], [-5.37, 1.55, 22.58], [-1.27, 0.71, 23.15], [-2.7, 3.19, 23.15], [-4.09, 0.74, 23.07], [-5.34, 3.09, 23.12], [-1.36, 0.8, 24.81], [-2.68, 3.08, 24.81], [-4.03, 0.78, 24.78], [-5.42, 3.1, 24.76], [-2.67, 1.56, 24.51], [-6.73, 3.85, 24.83], [-5.39, 1.6, 25.25], [-4.03, -2.33, 6.68], [-4.03, 5.53, 7.24], [-5.3, -1.6, 7.24], [-6.72, -3.88, 7.4], [-0.08, 3.06, 7.24], [-6.72, -0.77, 7.63], [-5.47, -3.15, 7.89], [-1.34, 3.99, 7.89], [-7.97, -3.15, 7.89], [-6.72, -0.77, 9.38], [-5.38, -3.1, 9.5], [-1.35, 3.88, 9.5], [-0.0, 1.55, 9.51], [-4.03, 5.43, 10.0], [-5.39, -1.55, 10.0], [-6.72, -3.88, 10.04], [-8.06, -1.55, 10.0], [-4.03, 5.43, 11.65], [-5.38, -1.55, 11.65], [-6.72, -3.88, 11.65], [-8.07, -1.55, 11.65], [-6.72, -0.78, 12.19], [-5.38, 6.21, 12.19], [-1.34, 3.88, 12.19], [-0.0, 1.55, 12.19], [-6.72, -0.78, 13.84], [-5.38, 6.21, 13.84], [-1.34, 3.88, 13.84], [-0.0, 1.55, 13.84], [-4.03, 5.43, 14.37], [-5.38, -1.55, 14.37], [-6.72, -3.88, 14.37], [-8.07, -1.55, 14.37], [-4.03, 5.43, 16.02], [-5.38, -1.55, 16.02], [-6.72, -3.88, 16.02], [-8.07, -1.55, 16.02], [-6.72, -0.78, 16.55], [-5.38, 6.21, 16.55], [-1.34, 3.88, 16.55], [-0.0, 1.55, 16.55], [-6.72, -0.78, 18.2], [-5.38, 6.21, 18.2], [-1.34, 3.88, 18.2], [-0.0, 1.55, 18.2], [-4.03, 5.43, 18.74], [-5.38, -1.55, 18.74], [-6.72, -3.88, 18.74], [-8.07, -1.55, 18.74], [-4.03, 5.43, 20.39], [-5.38, -1.55, 20.39], [-6.72, -3.88, 20.39], [-8.07, -1.55, 20.39], [-6.72, -0.78, 20.92], [-5.38, 6.21, 20.92], [-1.34, 3.88, 20.92], [-0.0, 1.55, 20.92], [-6.73, -0.78, 22.59], [-5.39, -3.09, 22.64], [-1.35, 3.87, 22.59], [-0.01, 1.55, 22.59], [-4.04, 5.4, 23.07], [-5.39, -1.48, 23.12], [-6.75, -3.87, 23.02], [-8.06, -1.55, 23.18], [-4.06, 5.51, 24.73], [-5.32, -1.53, 24.76], [-6.73, -3.88, 24.74], [-0.08, 3.06, 24.82], [-5.39, -3.03, 24.72], [-1.39, 3.83, 25.26], [-0.06, 1.53, 25.26], [-6.72, 2.33, 6.68], [-6.72, 0.87, 7.24], [-7.98, 3.06, 7.24], [-1.34, 5.44, 7.4], [-2.77, -1.59, 7.24], [-1.34, -0.77, 7.63], [-0.09, 6.16, 7.89], [-4.03, -0.67, 7.89], [-2.6, 6.16, 7.89], [-1.35, -0.77, 9.38], [-0.0, 6.21, 9.5], [-4.03, -0.78, 9.5], [-2.69, 6.21, 9.51], [-6.72, 0.77, 10.0], [-0.01, 7.77, 10.0], [-1.34, 5.43, 10.04], [-2.68, -1.55, 10.0], [-6.72, 0.78, 11.65], [-0.0, 7.76, 11.65], [-1.34, 5.43, 11.65], [-2.69, -1.55, 11.65], [-1.34, 8.54, 12.19], [-0.0, 6.21, 12.19], [-4.03, -0.78, 12.19], [-2.69, 6.21, 12.19], [-1.34, 8.54, 13.84], [-0.0, 6.21, 13.84], [-4.03, -0.78, 13.84], [-2.69, 6.21, 13.84], [-6.72, 0.78, 14.37], [-0.0, 7.76, 14.37], [-1.34, 5.43, 14.37], [-2.69, -1.55, 14.37], [-6.72, 0.78, 16.02], [-0.0, 7.76, 16.02], [-1.34, 5.43, 16.02], [-2.69, -1.55, 16.02], [-1.34, 8.54, 16.55], [-0.0, 6.21, 16.55], [-4.03, -0.78, 16.55], [-2.69, 6.21, 16.55], [-1.34, 8.54, 18.2], [-0.0, 6.21, 18.2], [-4.03, -0.78, 18.2], [-2.69, 6.21, 18.2], [-6.72, 0.78, 18.74], [-0.0, 7.76, 18.74], [-1.34, 5.43, 18.74], [-2.69, -1.55, 18.74], [-6.72, 0.78, 20.39], [-0.0, 7.76, 20.39], [-1.34, 5.43, 20.39], [-2.69, -1.55, 20.39], [-1.34, 8.54, 20.92], [-0.0, 6.21, 20.92], [-4.03, -0.78, 20.92], [-2.69, 6.21, 20.92], [-1.34, 8.53, 22.58], [-8.06, 1.54, 22.63], [-4.03, -0.77, 22.58], [-2.69, 6.21, 22.61], [-6.67, 0.73, 23.12], [-0.03, 7.77, 23.07], [-1.35, 5.4, 23.02], [-2.68, -1.51, 23.12], [-6.68, 0.81, 24.76], [-8.01, 3.04, 24.73], [-1.35, 5.43, 24.74], [-2.71, 7.73, 24.76], [-8.01, 1.51, 24.74], [-4.0, -0.81, 25.24], [-2.72, 6.21, 24.83], [-6.75, 3.87, 41.32], [-5.74, -2.53, 40.56], [-7.76, -3.69, 38.94], [-4.74, 5.04, 38.18], [-7.76, -3.69, 35.77], [-4.74, 5.04, 35.0], [-0.7, 2.71, 33.35], [-5.75, -2.53, 32.58], [-6.75, 3.86, 30.12], [-5.72, -2.58, 29.41], [-7.69, -3.59, 27.8], [-6.74, -0.79, 26.49], [-2.72, 6.2, 41.32], [-1.71, -0.2, 40.56], [-3.73, -1.36, 38.94], [-0.7, 7.37, 38.18], [-3.73, -1.36, 35.77], [-0.7, 7.37, 35.0], [-4.74, 0.38, 33.35], [-1.71, -0.2, 32.58], [-2.73, 6.21, 30.12], [-1.71, -0.19, 29.45], [-3.92, -1.28, 27.82], [-2.68, 1.57, 27.15], [-4.73, 0.38, 41.32], [-3.72, 3.3, 40.56], [-5.74, 2.13, 38.94], [-2.72, 1.55, 38.18], [-5.75, 2.13, 35.77], [-2.72, 1.55, 35.0], [-6.75, 3.87, 33.35], [-3.73, 3.29, 32.58], [-4.78, 0.36, 30.22], [-3.72, 3.29, 29.45], [-5.76, 1.92, 27.82], [-4.4, 4.28, 26.56], [-0.7, 2.71, 41.32], [-7.76, 0.97, 40.56], [-1.71, 4.46, 38.94], [-6.75, -0.78, 38.18], [-1.71, 4.46, 35.77], [-6.75, -0.78, 35.0], [-2.72, 6.2, 33.35], [-7.76, 0.96, 32.58], [-0.65, 2.74, 30.18], [-7.79, 1.01, 29.4], [-1.58, 4.47, 27.79], [-1.19, 8.05, 26.55]], "relaxed_positions_A": [[-1.34, 2.33, 6.68], [-1.34, 0.87, 7.24], [-2.61, 3.06, 7.24], [-4.03, 0.78, 7.4], [-5.46, 3.06, 7.24], [-4.03, 3.88, 7.63], [-2.78, 1.5, 7.89], [-6.72, 3.99, 7.89], [-5.28, 1.5, 7.89], [-4.03, 3.88, 9.38], [-2.69, 1.55, 9.5], [-6.72, 3.88, 9.5], [-5.38, 1.55, 9.51], [-1.35, 0.77, 10.0], [-2.7, 3.11, 10.0], [-4.03, 0.78, 10.04], [-5.37, 3.11, 10.0], [-1.34, 0.78, 11.65], [-2.69, 3.1, 11.65], [-4.03, 0.78, 11.65], [-5.38, 3.1, 11.65], [-4.03, 3.88, 12.19], [-2.69, 1.55, 12.19], [-6.72, 3.88, 12.19], [-5.38, 1.55, 12.19], [-4.03, 3.88, 13.84], [-2.69, 1.55, 13.84], [-6.72, 3.88, 13.84], [-5.38, 1.55, 13.84], [-1.34, 0.78, 14.37], [-2.69, 3.1, 14.37], [-4.03, 0.78, 14.37], [-5.38, 3.1, 14.37], [-1.34, 0.78, 16.02], [-2.69, 3.1, 16.02], [-4.03, 0.78, 16.02], [-5.38, 3.1, 16.02], [-4.03, 3.88, 16.55], [-2.69, 1.55, 16.55], [-6.72, 3.88, 16.55], [-5.38, 1.55, 16.55], [-4.03, 3.88, 18.2], [-2.69, 1.55, 18.2], [-6.72, 3.88, 18.2], [-5.38, 1.55, 18.2], [-1.34, 0.78, 18.74], [-2.69, 3.1, 18.74], [-4.03, 0.78, 18.74], [-5.38, 3.1, 18.74], [-1.34, 0.78, 20.39], [-2.69, 3.1, 20.39], [-4.03, 0.78, 20.39], [-5.38, 3.1, 20.39], [-4.03, 3.88, 20.92], [-2.69, 1.55, 20.92], [-6.72, 3.88, 20.92], [-5.38, 1.55, 20.92], [-4.03, 3.89, 22.56], [-2.69, 1.55, 22.64], [-6.72, 3.88, 22.56], [-5.38, 1.55, 22.55], [-1.29, 0.73, 23.15], [-2.7, 3.18, 23.15], [-4.08, 0.75, 23.07], [-5.35, 3.1, 23.13], [-1.36, 0.79, 24.79], [-2.68, 3.08, 24.79], [-4.04, 0.77, 24.72], [-5.42, 3.1, 24.75], [-2.68, 1.55, 24.65], [-6.73, 3.86, 24.94], [-5.39, 1.59, 25.26], [-4.03, -2.33, 6.68], [-4.03, 5.53, 7.24], [-5.3, -1.6, 7.24], [-6.72, -3.88, 7.4], [-0.08, 3.06, 7.24], [-6.72, -0.77, 7.63], [-5.47, -3.15, 7.89], [-1.34, 3.99, 7.89], [-7.97, -3.15, 7.89], [-6.72, -0.77, 9.38], [-5.38, -3.1, 9.5], [-1.35, 3.88, 9.5], [-0.0, 1.55, 9.51], [-4.03, 5.43, 10.0], [-5.39, -1.55, 10.0], [-6.72, -3.88, 10.04], [-8.06, -1.55, 10.0], [-4.03, 5.43, 11.65], [-5.38, -1.55, 11.65], [-6.72, -3.88, 11.65], [-8.07, -1.55, 11.65], [-6.72, -0.78, 12.19], [-5.38, 6.21, 12.19], [-1.34, 3.88, 12.19], [0.0, 1.55, 12.19], [-6.72, -0.78, 13.84], [-5.38, 6.21, 13.84], [-1.34, 3.88, 13.84], [0.0, 1.55, 13.84], [-4.03, 5.43, 14.37], [-5.38, -1.55, 14.37], [-6.72, -3.88, 14.37], [-8.07, -1.55, 14.37], [-4.03, 5.43, 16.02], [-5.38, -1.55, 16.02], [-6.72, -3.88, 16.02], [-8.07, -1.55, 16.02], [-6.72, -0.78, 16.55], [-5.38, 6.21, 16.55], [-1.34, 3.88, 16.55], [0.0, 1.55, 16.55], [-6.72, -0.78, 18.2], [-5.38, 6.21, 18.2], [-1.34, 3.88, 18.2], [0.0, 1.55, 18.2], [-4.03, 5.43, 18.74], [-5.38, -1.55, 18.74], [-6.72, -3.88, 18.74], [-8.07, -1.55, 18.74], [-4.03, 5.43, 20.39], [-5.38, -1.55, 20.39], [-6.72, -3.88, 20.39], [-8.07, -1.55, 20.39], [-6.72, -0.78, 20.92], [-5.38, 6.21, 20.92], [-1.34, 3.88, 20.92], [0.0, 1.55, 20.92], [-6.73, -0.78, 22.57], [-5.38, -3.1, 22.57], [-1.35, 3.88, 22.56], [-0.01, 1.55, 22.56], [-4.04, 5.42, 23.09], [-5.39, -1.5, 23.13], [-6.74, -3.87, 23.03], [-8.06, -1.55, 23.19], [-4.06, 5.51, 24.72], [-5.33, -1.54, 24.76], [-6.73, -3.88, 24.69], [-0.08, 3.06, 24.8], [-5.39, -3.04, 24.89], [-1.38, 3.85, 25.27], [-0.05, 1.54, 25.28], [-6.72, 2.33, 6.68], [-6.72, 0.87, 7.24], [-7.98, 3.06, 7.24], [-1.34, 5.44, 7.4], [-2.77, -1.59, 7.24], [-1.34, -0.77, 7.63], [-0.09, 6.16, 7.89], [-4.03, -0.67, 7.89], [-2.6, 6.16, 7.89], [-1.35, -0.77, 9.38], [-0.0, 6.21, 9.5], [-4.03, -0.78, 9.5], [-2.69, 6.21, 9.51], [-6.72, 0.77, 10.0], [-0.01, 7.77, 10.0], [-1.34, 5.43, 10.04], [-2.68, -1.55, 10.0], [-6.72, 0.78, 11.65], [0.0, 7.76, 11.65], [-1.34, 5.43, 11.65], [-2.69, -1.55, 11.65], [-1.34, 8.54, 12.19], [0.0, 6.21, 12.19], [-4.03, -0.78, 12.19], [-2.69, 6.21, 12.19], [-1.34, 8.54, 13.84], [0.0, 6.21, 13.84], [-4.03, -0.78, 13.84], [-2.69, 6.21, 13.84], [-6.72, 0.78, 14.37], [0.0, 7.76, 14.37], [-1.34, 5.43, 14.37], [-2.69, -1.55, 14.37], [-6.72, 0.78, 16.02], [0.0, 7.76, 16.02], [-1.34, 5.43, 16.02], [-2.69, -1.55, 16.02], [-1.34, 8.54, 16.55], [0.0, 6.21, 16.55], [-4.03, -0.78, 16.55], [-2.69, 6.21, 16.55], [-1.34, 8.54, 18.2], [0.0, 6.21, 18.2], [-4.03, -0.78, 18.2], [-2.69, 6.21, 18.2], [-6.72, 0.78, 18.74], [0.0, 7.76, 18.74], [-1.34, 5.43, 18.74], [-2.69, -1.55, 18.74], [-6.72, 0.78, 20.39], [0.0, 7.76, 20.39], [-1.34, 5.43, 20.39], [-2.69, -1.55, 20.39], [-1.34, 8.54, 20.92], [0.0, 6.21, 20.92], [-4.03, -0.78, 20.92], [-2.69, 6.21, 20.92], [-1.34, 8.53, 22.56], [-8.06, 1.54, 22.57], [-4.03, -0.78, 22.55], [-2.69, 6.21, 22.56], [-6.69, 0.74, 23.13], [-0.02, 7.76, 23.09], [-1.35, 5.41, 23.03], [-2.68, -1.53, 23.14], [-6.69, 0.81, 24.75], [-8.01, 3.04, 24.73], [-1.35, 5.43, 24.68], [-2.71, 7.72, 24.75], [-8.02, 1.5, 24.9], [-4.0, -0.8, 25.25], [-2.71, 6.21, 25.01], [-6.68, 3.92, 41.38], [-5.67, -2.48, 40.61], [-7.69, -3.64, 38.99], [-4.67, 5.09, 38.23], [-7.69, -3.65, 35.83], [-4.67, 5.09, 35.05], [-0.64, 2.76, 33.4], [-5.68, -2.48, 32.63], [-6.66, 3.89, 30.15], [-5.63, -2.58, 29.36], [-7.6, -3.6, 27.77], [-6.74, -0.79, 26.52], [-2.65, 6.25, 41.38], [-1.64, -0.15, 40.61], [-3.66, -1.32, 38.99], [-0.64, 7.41, 38.23], [-3.66, -1.32, 35.83], [-0.64, 7.41, 35.05], [-4.67, 0.43, 33.4], [-1.64, -0.15, 32.63], [-2.69, 6.26, 30.13], [-1.58, -0.23, 29.51], [-3.86, -1.18, 27.82], [-2.55, 1.64, 27.46], [-4.66, 0.43, 41.38], [-3.66, 3.34, 40.61], [-5.68, 2.18, 38.99], [-2.65, 1.59, 38.23], [-5.68, 2.17, 35.83], [-2.65, 1.59, 35.05], [-6.69, 3.92, 33.4], [-3.66, 3.34, 32.63], [-4.73, 0.39, 30.27], [-3.68, 3.39, 29.51], [-5.64, 1.89, 27.81], [-4.31, 4.21, 26.54], [-0.63, 2.76, 41.38], [-7.69, 1.01, 40.61], [-1.64, 4.51, 38.99], [-6.69, -0.74, 38.23], [-1.64, 4.5, 35.83], [-6.69, -0.74, 35.05], [-2.65, 6.25, 33.4], [-7.69, 1.01, 32.63], [-0.53, 2.83, 30.19], [-7.78, 1.13, 29.34], [-1.56, 4.58, 27.74], [-1.2, 8.14, 26.54]], "largest_force_eV_per_A": 0.072}, "notes_on_the_results": {"warnings": ["The slab of BeO carries a field, by which its levels are put 0.43 eV higher at the interface than in its middle. The values are less sure for that.", "Alone, the slab of BeO has states deep in its gap, as a face that isn't fully reconstructed does. Its bare levels, the dipole and the work may therefore be far from a real surface's, and so may the line-up where the crystals hardly bond."]}, "run_times": ["structure search with the learned potential PET-MAD and D3 (264 atoms): 729 s on 16 vCPUs (AMD EPYC).", "r²SCAN+rVV10 potentials and edges of a bulk crystal in our DFT code (4 atoms): 3 s on 16 vCPUs (AMD EPYC).", "HSE06 band edges of a bulk crystal in our DFT code (4 atoms): 4 s on 16 vCPUs (AMD EPYC).", "r²SCAN+rVV10 relaxation of a slab in our DFT code, 3 runs (48 to 264 atoms): 258 to 4,204 s each on 16 vCPUs (Intel Xeon).", "r²SCAN+rVV10 single point of a slab in our DFT code, 2 runs (48 to 264 atoms): 472 to 7,014 s each on 16 vCPUs (Intel Xeon).", "r²SCAN+rVV10 relaxation of a slab in our DFT code, 4 runs (216 to 264 atoms): 147 to 2,411 s each on 16 vCPUs (Intel Xeon).", "r²SCAN+rVV10 single point of a slab in our DFT code, 3 runs (216 to 264 atoms): 245 to 1,030 s each on 16 vCPUs (Intel Xeon)."]}